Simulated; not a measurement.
{"property": "cleavage", "host": "InN", "host_structure": "wurtzite", "plane": "(1 0 -1 0)", "series": ["The cleavage of wurtzite InN", "The cleavage of wurtzite crystals on (1 0 -1 0)"], "definition": "The work of separation is the energy to part the crystal at a cut, per unit area, and so is the sum of the two new faces' energies. The rigid one moves the two sides apart with no atom relaxed, and the traction is its slope with the opening. The cut is the one with the lowest relaxed work that was found in the plane's own cell, and the lowest work also counts any wider cell that was searched. Griffith's toughness is the stress intensity at which a sharp mode-I crack on this plane releases the lowest work, by anisotropic elasticity in plane strain. It is given as a range over the directions of the crack's front. It leaves out lattice trapping and plastic flow, so a ductile metal's real toughness is far higher. The z axis is the plane's normal, so a slab's upper face is (1 0 -1 0).", "method": "r²SCAN in VASP 6.6.1 (a patched build), on 24 atoms that are 18.4 Å thick, in a cell of 3.55 × 5.72 Å, with about 12.5 Å of vacuum once they're apart. The learned potential PET-MAD ranked 10 cuts of the plane's own cell, and searched the lowest for other forms, in 50 relaxations from shakes and bursts of heat. It searched 3 doubled cells and the 2×2 one likewise, for reconstructions and stepped cuts, in 1708 more. r²SCAN then relaxed the starts that are listed, and every value and structure here is DFT's. No atom was added or removed, and a reconstruction of a longer period would be missed. Forms in which N or O pairs as in a molecule were left out, where there was any other. Proposed forms in which a layer peels off were left out, since in a metastable crystal they begin another phase. So were clean faces on which the search's heat or hard shakes had put an atom on another element's site, or sunk one metal below another, which takes diffusion. The slab's middle, with 8 of its atoms, was held as in the crystal. The rest was relaxed on 24 k-points, and the energy is on 64 k-points, with Gaussian smearing of 0.1 eV and, where its faces differ, a dipole correction. A relaxation had that only if the slab has a gap and its two vacuum levels differ by over 1 eV. The closed cell has the same points in the plane, and its cut was opened by lengthening its third vector, with fewer points along that as it opens. All values are from plane waves to 600 eV and the PAW datasets In_d_GW and N_GW_new. Stresses were corrected for the basis's Pulay stress. Moments, parallel on each face, were tried on the atoms that lose bonds, in the rigid cut and in any low slab with a gap under 0.6 eV. A magnetic state is given if it's over 4 meV lower, so where moments are just setting in, a traction can be too high by a few per cent of the peak. PBEsol and r²SCAN+rVV10 repeated the key energies, and the traction at r²SCAN's peak, as single points on its structures, strained to their own lattices, but for r²SCAN+rVV10, which is on r²SCAN's. HSE06 repeated the relaxed work on the unstrained structures and 12 k-points, with r²SCAN's change to the finer mesh added. The other functionals had the starting moments of r²SCAN's magnetic states, and tried no others. Bader's charges are from critic2. Neighbours are listed out to 2.64 Å, or to 1.22 times the nearest one's distance if that is more, and gaps are those on the k-mesh. There is no spin–orbit coupling, zero-point motion or temperature.", "known_errors": "On the cases calculated so far, the main method missed its check against published measurements, most of them taken from abstracts or at second hand: Griffith's toughness was off by 31% (0.18 MPa√m) at the median of 37 measured planes of brittle crystals, and too low in 25, and the order was right in 92% of the pairs whose measurements differ by over 30%. The plane of lowest toughness was one that is seen to cleave most readily in 36 of 47 crystals. In a sample of planes, a finer k-mesh or a thicker slab moved the work by under 1%, but by 3% where a face reconstructs deeply. Single points in a second code, our DFT code, on the same structures gave most works within 2%, and all within about 4%. With dispersion a slab still attracts its images: twice the vacuum raised such functionals' works by up to 0.013 J/m², which is 3% of a layered crystal's. A harder search of the wider cells was then added wherever a wider form competes, except in metallic elements, but such a plane may have a still lower one. The traction is that of the cut of the lowest rigid work, and on the learned potential another cut's peak is over 10% lower in 4% of planes.", "rigid_work_of_separation_J_per_m2": {"r2SCAN": 3.42, "PBEsol": 3.26, "r2SCAN+rVV10": 3.77}, "relaxed_work_of_separation_J_per_m2": {"r2SCAN": 2.89, "PBEsol": 2.73, "r2SCAN+rVV10": 3.24, "HSE06": 2.77}, "agreement_on_the_lowest_work": "The methods span 0.51 J/m², or 18% of their mean size.", "peak_traction_GPa": {"r2SCAN": 25.1, "PBEsol": 24.4, "r2SCAN+rVV10": 26.1}, "agreement_on_the_traction": "The methods span 1.7 GPa, or 7% of their mean size.", "opening_at_the_peak_r2SCAN_ang": 0.45, "Griffith_toughness_r2SCAN_MPa_sqrt_m": [0.69, 0.7], "stiffness_along_the_normal_r2SCAN_GPa": 223, "cut": {"bonds_broken_in_the_cell": "2 In–N of 2.16 Å", "outermost_atoms": "1 In + 1 N on both faces", "gap_between_its_atomic_planes_ang": 2.05, "bonds_broken_per_nm2": 9.9, "rigid_work_per_broken_bond_r2SCAN_eV": 2.17}, "perfect_crystal_r2SCAN": {"space_group": "P6_3mc (186)", "conventional_cell_to_which_the_indices_refer": {"a_ang": 3.547, "c_ang": 5.722, "gamma": 120.0}, "gap_eV": 0.0, "atoms": [{"element": "In", "neighbours_ang": "4 N at 2.164", "bader_charge_e": 1.54}, {"element": "N", "neighbours_ang": "4 In at 2.164", "bader_charge_e": -1.54}]}, "rigid_opening_r2SCAN": {"columns": ["opening_ang", "energy_J_per_m2", "traction_GPa", "gap_eV"], "rows": ["0 | 0.0 | 0.01 | 0.0", "0.15 | 0.133 | 15.8 | 0.0", "0.3 | 0.431 | 23.0 | 0.0", "0.45 | 0.796 | 25.1 | 0.0", "0.6 | 1.169 | 24.5 | 0.0", "0.8 | 1.633 | 21.7 | 0.0", "1.05 | 2.117 | 17.1 | 0.0", "1.4 | 2.609 | 11.3 | 0.0", "1.9 | 3.018 | 5.71 | 0.0", "2.6 | 3.271 | 2.1 | 0.0", "3.6 | 3.382 | 0.54 | 0.0", "apart | 3.421 | – | 0.0"]}, "starts_on_the_coarser_mesh_r2SCAN": [{"start": "the rigid cut", "work_J_per_m2": 2.89, "ended": "as the one given"}, {"start": "a shake of the best", "work_J_per_m2": 2.89}, {"start": "the potential's lowest", "cells": 2, "work_J_per_m2": 2.89}], "relaxed_slab_r2SCAN": {"slab_gap_eV": 0.25, "ionisation_energy_of_the_highest_filled_level_which_may_be_a_surface_state_eV": 5.24, "outermost_atoms_of_either_face": [{"element": "N", "depth_ang": 0.0, "moved_outwards_ang": -0.01, "moved_sideways_ang": 0.03, "neighbours_ang": "1 In at 2.041, 2 In at 2.107", "bader_charge_e": -1.43}, {"element": "In", "depth_ang": 0.27, "moved_outwards_ang": -0.27, "moved_sideways_ang": 0.18, "neighbours_ang": "1 N at 2.041, 2 N at 2.122", "bader_charge_e": 1.41}, {"element": "In", "depth_ang": 0.93, "moved_outwards_ang": 0.09, "moved_sideways_ang": 0.01, "neighbours_ang": "2 N at 2.107, 1 N at 2.160, 1 N at 2.230", "bader_charge_e": 1.54}, {"element": "N", "depth_ang": 1.02, "moved_outwards_ang": 0.0, "moved_sideways_ang": 0.02, "neighbours_ang": "2 In at 2.122, 1 In at 2.160, 1 In at 2.219", "bader_charge_e": -1.5}], "structure": {"cell_ang": [[3.547, 0.0, 0.0], [0.0, 5.722, 0.0], [0.0, 0.0, 28.9]], "atoms_ang": ["In 0.000 -0.168 6.522", "N 0.000 -2.191 6.257", "In 1.774 -2.844 7.188", "N 1.774 -5.003 7.276", "In 1.774 -0.011 9.371", "N 1.774 -2.170 9.314", "In 3.547 -2.839 10.330", "N 3.547 -5.015 10.345", "In 3.547 0.007 12.394", "N 3.547 -2.164 12.394", "In 5.321 -2.854 13.418", "N 5.321 -5.025 13.418", "In 5.321 0.007 15.466", "N 5.321 -2.164 15.466", "In 7.095 -2.854 16.490", "N 7.095 -5.025 16.490", "In 7.095 0.022 18.554", "N 7.095 -2.153 18.540", "In 8.868 -2.873 19.514", "N 8.868 -5.031 19.570", "In 8.868 0.017 21.696", "N 8.868 -2.142 21.609", "In 10.642 -3.029 22.362", "N 10.642 -5.053 22.628"]}}, "run_times": ["r²SCAN relaxation of the crystal, in VASP (4 atoms): 453 s on 16 vCPUs (AMD EPYC).", "a search of cuts and their faces on the learned potential PET-MAD, 2 runs (24 atoms): 95 to 390 s each on 16 vCPUs (Intel Xeon).", "r²SCAN relaxation of a slab, in VASP (24 atoms): 2,628 s on 16 vCPUs (AMD EPYC).", "r²SCAN trial of moments, in VASP (24 atoms): 2,035 s on 16 vCPUs (AMD EPYC).", "r²SCAN relaxation of a slab, from a shake, in VASP (24 atoms): 1,911 s on 16 vCPUs (Intel Xeon).", "r²SCAN single point of the closed cell, in VASP, 2 runs (24 atoms): 328 to 1,603 s each on 16 vCPUs (AMD EPYC).", "r²SCAN single point of a slab, in VASP, 3 runs (24 atoms): 485 to 4,224 s each on 16 vCPUs (AMD EPYC, Intel Xeon).", "r²SCAN single point of a partly opened cut, in VASP, 10 runs (24 atoms): 1,142 to 2,031 s each on 16 vCPUs (AMD EPYC, Intel Xeon).", "PBEsol relaxation of the crystal, in VASP (4 atoms): 81 s on 16 vCPUs (AMD EPYC).", "PBEsol single point of the closed cell, in VASP (24 atoms): 1,063 s on 16 vCPUs (AMD EPYC).", "PBEsol single point of a slab, in VASP, 2 runs (24 atoms): 699 to 1,271 s each on 16 vCPUs (AMD EPYC, Intel Xeon).", "PBEsol single point of a partly opened cut, in VASP (24 atoms): 1,066 s on 16 vCPUs (Intel Xeon).", "r²SCAN+rVV10 single point of the closed cell, in VASP (24 atoms): 1,045 s on 16 vCPUs (AMD EPYC).", "r²SCAN+rVV10 single point of a slab, in VASP, 2 runs (24 atoms): 1,326 to 1,432 s each on 16 vCPUs (AMD EPYC, Intel Xeon).", "r²SCAN+rVV10 single point of a partly opened cut, in VASP (24 atoms): 1,778 s on 16 vCPUs (AMD EPYC).", "HSE06 single point of the closed cell, in VASP (24 atoms): 4,145 s on 32 vCPUs (AMD EPYC).", "HSE06 single point of a slab, in VASP (24 atoms): 10,874 s on 32 vCPUs (AMD EPYC).", "a search of faces in a wider cell on the learned potential PET-MAD, 7 runs (48 to 96 atoms): 1,373 to 5,302 s each on 16 vCPUs (AMD EPYC).", "r²SCAN relaxation of a slab, in VASP (48 atoms): 1,634 s on 32 vCPUs (AMD EPYC).", "r²SCAN relaxation of a slab, from a shake, in VASP (48 atoms): 4,558 s on 32 vCPUs (AMD EPYC).", "r²SCAN trial of moments, in VASP (48 atoms): 5,252 s on 32 vCPUs (AMD EPYC).", "r²SCAN phonons and stiffness of the unstrained crystal, in VASP (32 atoms): 7,114 s on 32 vCPUs (AMD EPYC)."]}